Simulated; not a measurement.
{"property": "nucleation of a metal on a surface: a small cluster, flat against heaped", "metal": "Rh", "atoms": 4, "substrate": "bare TiN(100)", "series": ["Rh clusters on bare TiN(100), by the number of atoms", "Clusters of 4 atoms on bare TiN(100), by the metal", "Clusters of 4 Rh atoms, by the substrate"], "slab": "The slab was cut from the bulk crystal, with 4 atomic layers. The lowest 2 are held at the bulk's places. Its cell has 104 atoms. ", "method": "Plane-wave PAW DFT, with a dipole correction, a 3×3 k-mesh and 0.15 eV of Gaussian smearing, from which the energies are extrapolated to none. r²SCAN+rVV10 (cutoff 510 eV) chose the structures. RPBE (510 eV) and PBEsol (510 eV) relaxed those again wherever they give a value, with no wider search. All are on r²SCAN+rVV10's lattice. In the DFT code each final energy had a search for lower electronic states with collinear spins, which doesn't try every magnetic order. There is no spin–orbit, zero-point or thermal term, and no vibrations were calculated. The free atom is in each method's lowest state, which needn't be the real atom's.", "search": "The learned potentials PET-MAD-S v1.6.0 and PET-OMat-S v1.0.0 (with D3) and a third one relaxed 450 random, grown and altered starts, and any that split or came within 4.3 Å of its periodic image was dropped. r²SCAN+rVV10 at 450 eV on a 2×2 k-mesh shifted off Γ began to relax 20 of their low structures, and went on with 7, of which 2 had the full settings. A potential also chose some of the relaxations' steps, but every structure here ends on DFT's own forces (at most 0.06 eV/Å, or 0.08 in the other relaxed methods).", "definitions": "A cluster is heaped if an atom sits on top of others, or stands over 1.2 Å above one and clearly further from the slab, so an upright one counts. Any other is called flat, and can be tilted, puckered or even three-dimensional. Either may be a saddle. One under which a bond of the slab has parted counts apart, as reacted. Reactions, alloying and defects weren't searched for. But for their difference, the energies are of the lower of flat and heaped, and a positive binding is a gain.", "known_errors": "This method missed our own marks against measurements. In r²SCAN+rVV10, dimers' binding on metals had a median error of 47% (0.09 eV; always guessing the measured median gives 34%), too strong in 6 of 14, with the right sign in 10 of 11 changes over 0.1 eV. Lone atoms' binding, nearly all on metals, had a median error of 26% (0.53 eV; always guessing the measured median gives 15%), too strong in 21 of 26, with the right sign in 48 of 62 changes over 0.1 eV. Whether the flat cluster of six is the lower gave the observed wetting in 50 of 59 pairs, and wrongly said 'wets' in 9 and 'does not wet' in 0, while guessing that metals alone are wetted gets 50. No nitride, silica or passivated face was among these. A search of twice the effort from another seed, on 25 random pairs of this sort, ended over 0.1 eV lower for 8 of 129 structures and as much higher for 1 (by at most 1.2 eV, or 11% of that one's binding against free atoms). It found 6 forms that the first hadn't, and missed 3. With a denser mesh (and a metal one layer thicker) or a wider sheet, the binding per atom of 12 clusters of four against free atoms moved by at most 0.09 eV (2%). Heaped less flat moved by at most 0.11 eV (10% of its mean size), but for one case whose new search missed the lowest heap, by 2.0 eV.", "energies_eV": {"heaped less flat, for the whole cluster (positive if flat is lower)": {"r²SCAN+rVV10": -0.08, "RPBE": -0.33, "PBEsol": -0.15}, "binding per atom, against lone adatoms": {"r²SCAN+rVV10": 0.58, "RPBE": 0.52, "PBEsol": 0.64}, "binding of the last atom, against a lone adatom": {"r²SCAN+rVV10": 0.86, "RPBE": 0.94, "PBEsol": 0.94}, "energy per atom over the bulk metal": {"r²SCAN+rVV10": 1.44, "RPBE": 1.24, "PBEsol": 1.51}, "binding per atom, against free atoms": {"r²SCAN+rVV10": 4.35, "RPBE": 3.75, "PBEsol": 5.17}, "binding against two clusters, of 2 and 2 atoms": {"r²SCAN+rVV10": 1.0, "RPBE": 1.08, "PBEsol": 1.09}}, "agreement_on_the_sign": {"heaped less flat, for the whole cluster (positive if flat is lower)": "all 3 methods agree", "binding per atom, against lone adatoms": "all 3 methods agree"}, "structures_in_r²SCAN+rVV10": {"surface_cell_ang": [[10.77, 0.0], [0.0, 10.77]], "flat": {"shape": "a line", "raised_atoms": 0, "distances_between_neighbours_ang": [2.62, 2.64, 2.64], "each_atom's_nearest_in_the_slab_ang": ["N 1.96", "N 1.92", "N 1.92", "N 1.96"], "heights_over_the_clean_slab's_highest_atom_but_H_ang": [1.75, 1.75, 1.75, 1.75], "largest_move_of_a_slab_atom_but_H_ang": 0.17, "bader_charge_e": -1.4, "atoms'_Hirshfeld_moments_muB": [0.1, 0.1, 0.1, 0.1], "moment_of_the_cell_muB": 0.6, "work_function_eV": 3.7, "binding_within_the_cluster_lifted_off_and_frozen_eV": 5.04, "binding_of_that_frozen_cluster_to_the_slab_eV": 12.26, "distance_to_its_periodic_image_ang": 6.1, "atoms_from_its_middle_ang": ["Rh 2.19 3.29 0.00", "Rh 0.73 1.09 0.00", "Rh -0.73 -1.09 0.00", "Rh -2.19 -3.29 0.00"], "nearest_slab_atoms_ang": ["N -0.82 -1.23 -1.92", "N 0.82 1.24 -1.92", "N -2.52 -3.78 -1.87", "N 2.53 3.79 -1.87", "Ti 0.37 3.35 -1.77", "Ti -0.37 -3.34 -1.77", "Ti 2.95 1.62 -1.77", "Ti -2.95 -1.62 -1.77", "Ti 1.30 -0.87 -1.79", "Ti -1.30 0.87 -1.79", "Ti -4.58 -4.15 -1.88", "Ti -2.09 -5.82 -1.88", "Ti 4.58 4.16 -1.88", "Ti 2.10 5.83 -1.88"]}, "heaped": {"shape": "three-dimensional", "raised_atoms": 1, "distances_between_neighbours_ang": [2.48, 2.49, 2.49, 2.68, 2.69], "each_atom's_nearest_in_the_slab_ang": ["Ti 3.48", "N 1.97", "N 1.94", "N 1.97"], "heights_over_the_clean_slab's_highest_atom_but_H_ang": [3.47, 1.75, 1.72, 1.75], "largest_move_of_a_slab_atom_but_H_ang": 0.21, "bader_charge_e": -1.33, "atoms'_Hirshfeld_moments_muB": [0.0, 0.0, 0.0, 0.0], "moment_of_the_cell_muB": 0.0, "work_function_eV": 3.97, "binding_within_the_cluster_lifted_off_and_frozen_eV": 8.43, "binding_of_that_frozen_cluster_to_the_slab_eV": 8.95, "distance_to_its_periodic_image_ang": 7.3, "atoms_from_its_middle_ang": ["Rh -0.06 0.31 1.30", "Rh -1.85 0.20 -0.42", "Rh 0.29 -1.42 -0.45", "Rh 1.63 0.91 -0.42"], "nearest_slab_atoms_ang": ["N 0.32 -1.59 -2.38", "N -2.23 0.10 -2.36", "N 2.02 0.95 -2.36", "Ti -0.12 0.58 -2.17", "Ti 2.41 -1.16 -2.16", "Ti -1.79 -2.00 -2.17", "Ti 1.56 3.03 -2.23", "Ti -2.60 2.20 -2.23", "Ti 0.72 -3.64 -2.24", "Ti 4.05 1.36 -2.27", "Ti -4.26 -0.31 -2.27", "N -0.53 2.63 -2.27"]}}, "lone_adatom": {"binding_against_the_free_atom_eV": {"r²SCAN+rVV10": 3.77, "RPBE": 3.22, "PBEsol": 4.53}, "in_r²SCAN+rVV10": {"each_atom's_nearest_in_the_slab_ang": ["N 1.91"], "heights_over_the_clean_slab's_highest_atom_but_H_ang": [1.73], "largest_move_of_a_slab_atom_but_H_ang": 0.18, "bader_charge_e": -0.45, "atoms'_Hirshfeld_moments_muB": [0.0], "moment_of_the_cell_muB": 0.0, "work_function_eV": 2.91}}, "free_atom's_unpaired_electrons": {"r²SCAN+rVV10": 3.0, "RPBE": 3.0, "PBEsol": 3.0}, "bulk_metal_cohesive_energy_eV": {"r²SCAN+rVV10": 5.79, "RPBE": 4.99, "PBEsol": 6.67}, "clean_slab_in_r²SCAN+rVV10": {"work_function_eV": 2.77}, "other_runs": "Those of the lone adatom, the clean slab and the other references are in this pair's record of two atoms, and each smaller cluster's in its own.", "run_times": ["relaxations with a learned potential, and not DFT, 5 runs (108 atoms): 1 to 8 s each on one shared H100.", "search for a cluster's structures on the learned potential PET-MAD-S v1.6.0 (108 atoms): 428 s on 8 vCPUs (AMD EPYC).", "search for a cluster's structures on the learned potential PET-OMat-S v1.0.0 (108 atoms): 229 s on 8 vCPUs (Intel Xeon).", "r²SCAN+rVV10 points of a first look at a cluster, in the DFT code, 8 runs (108 atoms): 117 to 406 s each on 16 vCPUs (AMD EPYC, Intel Xeon).", "r²SCAN+rVV10 points of a first look at a cluster (first steps chosen on PET-MAD-S v1.6.0, corrected to them), in the DFT code, 6 runs (108 atoms): 172 to 380 s each on 16 vCPUs (AMD EPYC, Intel Xeon).", "r²SCAN+rVV10 points of a first look at a cluster (first steps chosen on PET-OMat-S v1.0.0, corrected to them), in the DFT code, 6 runs (108 atoms): 182 to 317 s each on 16 vCPUs (AMD EPYC, Intel Xeon).", "r²SCAN+rVV10 points that relax a cluster (first steps chosen on PET-OMat-S v1.0.0, corrected to them), in the DFT code (108 atoms): 198 s on 8 vCPUs (AMD EPYC).", "r²SCAN+rVV10 points that relax a cluster (first steps chosen on PET-MAD-S v1.6.0, corrected to them), in the DFT code (108 atoms): 141 s on 8 vCPUs (AMD EPYC).", "r²SCAN+rVV10 points that relax a cluster (first steps chosen on PET-OMat-S v1.0.0, corrected to them), in the DFT code, 2 runs (108 atoms): 426 to 481 s each on 16 vCPUs (AMD EPYC, Intel Xeon).", "r²SCAN+rVV10 points that relax a cluster, with the search for lower states, in the DFT code (108 atoms): 1,115 s on 32 vCPUs (AMD EPYC).", "r²SCAN+rVV10 points that relax a cluster, with the search for lower states (first steps chosen on PET-OMat-S v1.0.0, corrected to them), in the DFT code (108 atoms): 1,293 s on 32 vCPUs (AMD EPYC).", "RPBE points that relax a cluster, with the search for lower states, in the DFT code (108 atoms): 582 s on 32 vCPUs (AMD EPYC).", "PBEsol points that relax a cluster, with the search for lower states, in the DFT code (108 atoms): 463 s on 32 vCPUs (AMD EPYC).", "r²SCAN+rVV10 single points of a cluster lifted off its slab, with the search for lower states, in the DFT code, 2 runs (4 atoms): 496 to 2,973 s each on 8 vCPUs (AMD EPYC).", "RPBE points that relax a cluster, with the search for lower states (first steps chosen on PET-OMat-S v1.0.0, corrected to them), in the DFT code (108 atoms): 648 s on 32 vCPUs (AMD EPYC).", "PBEsol points that relax a cluster, with the search for lower states (first steps chosen on PET-OMat-S v1.0.0, corrected to them), in the DFT code (108 atoms): 388 s on 32 vCPUs (Intel Xeon)."]}